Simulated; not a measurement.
{"step": "Si3H8* → SiH3SiHSiH3* + H*", "face": "MnP-type RhSi(011)", "method": "r²SCAN+rVV10 single points in two plane-wave PAW programs, our DFT code and VASP 6.6.1 (at 600 eV, mostly on its GW or hard potentials, with real-space projectors and from a rough start in RPBE), on a saddle and the minima on its two sides, as rev-vdW-DF2 made them from a learned potential's path. They share the slab of 96 atoms, the k-mesh and the smearing. Both values are without spin, so that they can be compared. rev-vdW-DF2 found no moment at the saddle, though r²SCAN may have a lower, magnetic state. The minima needn't be the lowest states of the reactants and products, and a star marks what is adsorbed. This tests the programs, and says nothing of the functional's own error.", "bonded": {"before": "no bond to the slab", "top": "Si to 1 Si; H to 1 Si", "after": "Si to 1 Si; H to 2 Rh"}, "top_above_the_minimum_before_it_eV": {"our DFT code": 0.238, "VASP": 0.235, "difference": "0.003 eV, 1.3% of their mean size"}, "top_above_the_minimum_after_it_eV": {"our DFT code": 1.061, "VASP": 1.066, "difference": "0.005 eV, 0.5% of their mean size"}, "run_times": ["r²SCAN+rVV10 single point on a slab in our DFT code, with a search for lower electronic states, 3 runs (107 atoms): 156 to 251 s each on 16 vCPUs (AMD EPYC)."]}